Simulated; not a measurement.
{"formula": "RbCr3Te5", "space_group": "C2/m", "property": "Bader charges", "method": {"name": "r²SCAN+rVV10, with Bader's analysis of the density", "program": "our DFT code", "known_error": "In our tests on over 100 crystals, our DFT code's and VASP's mean charges of an element differed by 0.01 e in the median, and by about 0.3 e at most, in perchlorates, where our DFT code's match a calculation with all the electrons."}, "notes": ["Sites are numbered by element in the order of the structure's list, and are given only where an element's atoms differ by 0.05 e or more.", "A Bader charge is not an oxidation state: in a salt it's usually smaller, and in an alloy it also counts how the atoms share the space.", "Our own script averages the atoms' charges, and gives any maximum of the density on a bond between two like atoms of a non-metal or metalloid to those atoms.", "The values leave out spin–orbit coupling.", "The remaining notes are on the crystal's structure and ground state.", "r²SCAN+rVV10 can choose the wrong magnetic order, or give one to a crystal that really has none."], "caution": "The crystal's structure or ground state is in some doubt; see the notes after the results.", "structure": {"cell": {"a": 21.558, "b": 4.03, "c": 13.945, "beta": 123.43}, "sites": [["Rb", "4i", 0.2473, 0, 0.3372], ["Cr", "2a", 0, 0, 0], ["Cr", "2c", 0, 0, 0.5], ["Cr", "4i", 0.3379, 0, 0.1139], ["Cr", "4i", 0.4896, 0, 0.7346], ["Te", "4i", 0.0762, 0, 0.8953], ["Te", "4i", 0.0929, 0, 0.4168], ["Te", "4i", 0.246, 0, 0.8837], ["Te", "4i", 0.418, 0, 0.8461], ["Te", "4i", 0.4218, 0, 0.3514]], "relaxed_in": "r²SCAN+rVV10", "starting_structure": "a guess, made by putting other elements into another crystal's structure, and relaxing or resizing it with learned potentials"}, "values": {"mean_charges_e": {"Rb": 0.79, "Cr": 1.01, "Te": -0.77}, "charges_of_unlike_sites_e": {"Te1": -0.75, "Te2": -0.84, "Te3": -0.68, "Te4": -0.78, "Te5": -0.78}, "mean_basin_volumes_Å3": {"Rb": 30.1, "Cr": 12.3, "Te": 37.1}}, "ground_state": {"method": "r²SCAN+rVV10", "program": "our DFT code", "energy_above_hull_meV_per_atom": 0, "magnetic_order": "ferrimagnetic", "kind_of_order_is_decided_in_this_method": false}, "notes_on_the_results": {"notes": ["The remaining notes are on the crystal's structure and ground state.", "The magnetic order is undecided, since the lowest states are too close to rank with confidence.", "The gap depends on the order: in r²SCAN+rVV10 and on the same k-points, another state, with a net moment of 9.0 μB per formula unit, has no gap.", "Calculated moments can open a gap as narrow as this crystal's in one that is really a metal, as r²SCAN's do in TaSe₂, though a real gap may also be wider."]}, "run_times": {"this_property": ["Our DFT code, r²SCAN+rVV10 single point with Bader charges (18 atoms, 192 k-points, spin-polarised): 2.4 min on 16 vCPUs (Intel Xeon)."]}}